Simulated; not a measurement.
{"material": "P4/nmm LaCuOS(001) on R-3m Ba₃P₂O₈(0001)", "family": "junctions of semiconductors and insulators", "design": {"substrate": "Ba3P2O8", "film": "LaCuOS", "fit": 1}, "method": "One abrupt interface between two stoichiometric slabs in vacuum, at 0 K, with the film strained to the substrate. Indices are on the axes of each space group's standard setting. Each crystal was relaxed beforehand in r²SCAN+rVV10 in VASP. The learned potential PET-MAD ranked its faces and endings, and with D3 chose the arrangement, and but for magnetic metals and some other magnets set the film's thinning and inner displacements and each slab's far face, which DFT holds as they are. r²SCAN+rVV10 in our DFT code (PAW, 480 eV, dipole correction) relaxed up to 6 Å on each side of the interface, and the same atoms of each slab alone, for up to three pairs of endings. The values are those of the pair with the highest work of separation less the cost of its two cuts, which is the potential's less what the bare slabs gain in DFT. Band edges are those of the unstrained bulk crystals in HSE06, plus any spin–orbit shift from r²SCAN in VASP, lined up by the atoms' potentials in each slab's middle, and followed to the interface along any field there.", "check_against_measurements": {"summary": "The valence offsets were compared with published measurements on 103 pairs, whatever face was measured, and the conduction offsets on 40, many of them derived from measured gaps. They were 0.91 and 0.93 eV off (root mean square). Half of the valence offsets were within 0.38 eV, but 19 missed by over 1 eV, and the worst by 3.9 eV. Sorted afterwards, those with a face that is said to be made neutral by a partly filled plane, or with a warning of a field, did no better than predicting no change, and those with a gap of over 6 eV were about 1.2 eV off. The work and the dipole are unchecked. About a fifth of the library was added after this comparison: most of its magnets, ordered alloys and semimetals, every crystal of over 24 atoms, and those with Pr, Nd or a noble gas.", "properties": {"valence offset": {"bar": "missed, with a mean error in a change of 0.92 eV, against a bar of 0.35 and 1.76 for predicting no change", "least_change_taken_as_resolved": "0.95 eV"}, "conduction offset": {"bar": "missed, with a mean error in a change of 0.70 eV, against a bar of 0.35 and 1.42 for predicting no change", "least_change_taken_as_resolved": "0.95 eV"}}}, "known_limit": "Our DFT code often warns that a k-mesh, which is shifted off Γ, lacks the crystal's symmetry. For 107 bulk crystals with that warning, the HSE06 gaps were within 0.1 eV of VASP's. Its effect on the slabs is untested.", "warnings": ["Nothing tests how far the two crystals would react in time, or whether this interface could be grown. Other faces, endings or oxygen contents can give very different values."], "caution": "Some of these results are doubtful; see the notes after them.", "substrate": {"formula": "Ba3P2O8", "space_group": "R-3m", "lattice_lengths_A": [5.575, 5.575, 20.902], "face": "(0001)", "cells_in_the_ending": 1, "outer_planes_before_relaxing": "Ba, O₃ at 0.5 Å, P at 1.1 Å, BaO₂ at 2.6 Å", "on_the_relaxed_bare_face": "each element's outermost atom lies at a depth of 0.0 Å for Ba, 0.4 Å for O and 0.9 Å for P", "hse06_gap_eV": 7.06, "r2scan_rvv10_gap_without_spin_orbit_coupling_eV": 5.98, "spin_orbit_coupling_included": true, "bare_ionisation_energy_eV": 5.31, "bare_electron_affinity_eV": -1.75}, "film": {"formula": "LaCuOS", "space_group": "P4/nmm", "lattice_lengths_A": [3.965, 3.965, 8.464], "face": "(001)", "cells_in_the_ending": 1, "outer_planes_before_relaxing": "Cu, S at 1.3 Å, La at 3.0 Å (the cut goes through a plane of Cu₂, and leaves it partly filled, with Cu)", "on_the_relaxed_bare_face": "each element's outermost atom lies at a depth of 0.0 Å for Cu, 0.4 Å for S, 2.6 Å for La and 3.8 Å for O", "note": "The lattice lengths are the unstrained crystal's, and the bare levels the strained film's.", "hse06_gap_eV": 2.86, "r2scan_rvv10_gap_without_spin_orbit_coupling_eV": 1.91, "spin_orbit_coupling_included": true, "bare_ionisation_energy_eV": 5.41, "bare_electron_affinity_eV": 2.56}, "fit": "5 cells of LaCuOS(001) on 3 of Ba₃P₂O₈(0001), with [110] along [1-210], in 80.8 Å² and 237 atoms; the film is strained by +3.3% and −0.6% in the plane and −1.6% along its normal", "values": {"valence_offset_eV": 2.48, "conduction_offset_eV": -1.72, "work_of_separation_J_per_m2": 0.77, "shortest_distance_across_A": 2.06, "interface_dipole_eV": 2.58, "alignment": "straddling (type I), with the lower conduction edge in LaCuOS and the higher valence edge in LaCuOS"}, "standard_errors": {}, "definitions": {"valence_offset_eV": "The film's valence edge less the substrate's.", "conduction_offset_eV": "The film's conduction edge less the substrate's.", "work_of_separation_J_per_m2": "The energy to part the interface into two relaxed slabs, with the film still strained.", "shortest_distance_across_A": "The shortest distance between an atom of the substrate and one of the film.", "interface_dipole_eV": "How far joining raises the film's levels against the substrate's, from where a common vacuum level puts them."}, "search": ["the learned potential PET-MAD, with D3's dispersion, relaxed 32 placings, and has a work of separation of 0.83 J/m² for this one", "Ba₃P₂O₈ ends, before relaxing and in one cell of its face, in Ba, O₃ at 0.5 Å, P at 1.1 Å, BaO₂ at 2.6 Å", "LaCuOS ends, before relaxing and in one cell of its face, in Cu, S at 1.3 Å, La at 3.0 Å (the cut goes through a plane of Cu₂, and leaves it partly filled, with Cu)"], "other_endings": [], "bonding": "shortest distance across 2.06 Å (Cu–O, the film's atom first); contacts within 1.17 times their covalent radii and 0.7 Å of both atoms' shortest: Cu–O 5.0 per nm² at 2.06–2.13 Å, S–Ba 7.4 per nm² at 3.12–3.70 Å, Cu–Ba 1.2 per nm² at 3.23 Å", "structure": {"cell_A": [[5.575, 0.0, 0.0], [-2.788, 14.484, 0.0], [0.0, 0.0, 60.48]], "symbols": "Ba O O O P O Ba O P O O O Ba Ba O O O P O Ba O P O O O Ba Ba O O O P O Ba O P O O O Ba Ba O O O P O Ba O P O O O Ba Ba O O O P O Ba O P O O O Ba Ba O O O P O Ba O P O O O Ba Ba O O O P O Ba O P O O O Ba Ba O O O P O Ba O P O O O Ba Ba O O O P O Ba O P O O O Ba Cu S La O O La S Cu Cu S La O O La S Cu Cu S La O O La S Cu Cu S La O O La S Cu Cu S La O O La S Cu Cu S La O O La S Cu Cu S La O O La S Cu Cu S La O O La S Cu Cu S La O O La S Cu Cu S La O O La S Cu Cu S La O O La S Cu Cu S La O O La S Cu Cu S La O O La S Cu Cu S La O O La S Cu Cu S La O O La S Cu", "substrate_atoms": 117, "positions_from_the_learned_potential_A": [[2.79, 4.83, 7.73], [4.04, 2.33, 8.17], [1.53, 2.34, 8.17], [2.78, 0.16, 8.16], [2.79, 1.61, 8.7], [2.78, 1.6, 10.24], [0.0, 3.22, 10.2], [2.79, 4.83, 10.26], [2.79, 4.83, 11.8], [1.53, 4.1, 12.32], [4.05, 4.1, 12.32], [0.0, 1.45, 12.32], [2.79, 1.61, 12.86], [-0.0, 3.22, 14.58], [1.26, 0.73, 15.12], [4.32, 0.73, 15.12], [2.79, 3.37, 15.12], [2.79, 4.83, 15.65], [0.0, 0.0, 17.19], [2.79, 1.61, 17.21], [-0.0, 3.22, 17.22], [-0.0, 3.22, 18.76], [4.32, 2.49, 19.29], [1.26, 2.49, 19.29], [0.0, 4.67, 19.29], [0.0, 0.0, 19.83], [2.79, 1.61, 21.55], [1.28, 3.93, 22.02], [4.33, 3.92, 22.05], [0.02, 1.74, 22.13], [0.03, 3.22, 22.59], [0.08, 3.31, 24.12], [2.68, 14.48, 24.27], [3.05, 1.7, 24.27], [2.8, 1.73, 25.79], [1.51, 0.99, 26.17], [4.02, 1.0, 26.49], [2.75, 3.18, 26.3], [0.01, 3.38, 26.75], [0.0, 9.65, 7.73], [1.26, 7.16, 8.17], [-1.25, 7.17, 8.17], [-0.01, 4.99, 8.16], [-0.0, 6.44, 8.7], [-0.0, 6.43, 10.24], [2.79, 8.05, 10.2], [0.0, 9.65, 10.26], [0.0, 9.66, 11.8], [-1.26, 8.93, 12.32], [1.26, 8.93, 12.32], [2.79, 6.28, 12.32], [0.0, 6.44, 12.86], [2.79, 8.05, 14.58], [4.05, 5.56, 15.12], [1.53, 5.56, 15.12], [-0.0, 8.2, 15.12], [-0.0, 9.66, 15.65], [2.79, 4.83, 17.19], [-0.0, 6.44, 17.21], [2.79, 8.05, 17.22], [2.79, 8.05, 18.76], [1.53, 7.32, 19.29], [4.05, 7.32, 19.29], [2.79, 9.5, 19.29], [2.79, 4.83, 19.83], [-0.0, 6.44, 21.55], [-1.55, 8.79, 22.16], [1.51, 8.81, 22.06], [2.76, 6.6, 22.07], [2.75, 8.06, 22.62], [2.65, 8.03, 24.15], [2.79, 4.74, 24.1], [-0.22, 6.69, 24.13], [-0.12, 6.43, 25.62], [4.25, 5.64, 26.15], [1.17, 5.67, 25.96], [-0.1, 7.79, 26.4], [2.64, 7.73, 26.67], [-2.79, 14.48, 7.73], [-1.53, 11.99, 8.17], [1.53, 12.0, 8.17], [2.78, 9.82, 8.16], [2.79, 11.27, 8.7], [2.78, 11.26, 10.24], [0.0, 12.88, 10.2], [-2.79, 14.48, 10.26], [0.0, 0.0, 11.8], [1.53, 13.76, 12.32], [-1.53, 13.76, 12.32], [0.0, 11.11, 12.32], [2.79, 11.27, 12.86], [-0.0, 12.88, 14.58], [1.26, 10.38, 15.12], [-1.26, 10.38, 15.12], [2.79, 13.03, 15.12], [2.79, 14.48, 15.65], [0.0, 9.66, 17.19], [2.79, 11.27, 17.21], [-0.0, 12.88, 17.22], [-0.0, 12.88, 18.76], [-1.26, 12.15, 19.29], [1.26, 12.15, 19.29], [0.0, 14.33, 19.29], [0.0, 9.66, 19.83], [2.79, 11.27, 21.55], [1.24, 13.61, 22.12], [-1.28, 13.61, 22.2], [-0.01, 11.42, 22.17], [-0.0, 12.88, 22.69], [0.06, 12.89, 24.23], [0.05, 9.68, 24.26], [2.88, 11.07, 24.35], [2.9, 11.21, 25.87], [1.79, 10.32, 26.51], [-1.31, 10.68, 26.44], [2.73, 12.67, 26.31], [-0.14, 13.12, 26.93], [2.23, 7.25, 52.75], [3.62, 5.8, 52.0], [3.61, 8.72, 50.25], [2.22, 7.27, 49.04], [-0.57, 7.27, 49.02], [3.61, 5.82, 47.78], [3.61, 8.72, 46.2], [2.22, 7.27, 44.89], [-0.57, 7.27, 44.89], [3.61, 5.82, 43.57], [3.61, 8.72, 41.96], [2.22, 7.27, 40.72], [-0.57, 7.27, 40.72], [3.61, 5.82, 39.48], [3.61, 8.72, 37.88], [2.22, 7.27, 36.56], [-0.57, 7.27, 36.56], [3.61, 5.82, 35.24], [3.62, 8.72, 33.64], [2.24, 7.27, 32.39], [-0.55, 7.27, 32.39], [3.64, 5.82, 31.16], [3.65, 8.71, 29.46], [-0.26, 7.48, 28.48], [2.23, 13.05, 52.75], [-1.96, 11.6, 52.0], [0.82, 0.03, 50.25], [2.22, 13.06, 49.04], [-0.57, 13.06, 49.02], [-1.96, 11.62, 47.78], [0.82, 0.03, 46.2], [2.22, 13.06, 44.89], [-0.57, 13.06, 44.89], [-1.96, 11.61, 43.57], [0.82, 0.03, 41.96], [2.22, 13.06, 40.72], [-0.57, 13.06, 40.72], [-1.97, 11.62, 39.48], [0.82, 0.03, 37.88], [2.22, 13.06, 36.56], [-0.57, 13.06, 36.56], [-1.96, 11.61, 35.24], [0.81, 0.04, 33.64], [2.18, 13.07, 32.44], [-0.59, 13.07, 32.42], [-1.99, 11.67, 31.17], [-2.04, 14.47, 29.58], [-0.74, 10.25, 28.39], [-0.56, 10.15, 52.75], [0.83, 8.7, 52.0], [0.82, 11.62, 50.25], [-0.57, 10.17, 49.04], [2.22, 10.17, 49.02], [0.82, 8.72, 47.78], [0.82, 11.61, 46.2], [-0.57, 10.17, 44.89], [2.22, 10.17, 44.89], [0.82, 8.72, 43.57], [0.82, 11.62, 41.96], [-0.57, 10.17, 40.72], [2.22, 10.17, 40.72], [0.82, 8.72, 39.48], [0.82, 11.61, 37.88], [-0.57, 10.17, 36.56], [2.22, 10.17, 36.56], [0.82, 8.72, 35.24], [0.8, 11.62, 33.65], [-0.59, 10.17, 32.43], [2.22, 10.17, 32.42], [0.83, 8.76, 31.2], [0.7, 11.53, 29.58], [2.13, 10.21, 28.58], [-0.56, 4.36, 52.75], [0.83, 2.91, 52.0], [0.82, 5.82, 50.25], [-0.57, 4.37, 49.04], [2.22, 4.37, 49.02], [0.82, 2.92, 47.78], [0.82, 5.82, 46.2], [-0.57, 4.37, 44.89], [2.22, 4.37, 44.89], [0.82, 2.92, 43.57], [0.82, 5.82, 41.96], [-0.57, 4.37, 40.72], [2.22, 4.37, 40.72], [0.82, 2.92, 39.48], [0.82, 5.82, 37.88], [-0.57, 4.37, 36.56], [2.22, 4.37, 36.56], [0.82, 2.92, 35.24], [0.85, 5.81, 33.61], [-0.54, 4.37, 32.39], [2.24, 4.37, 32.36], [0.83, 2.87, 31.14], [0.97, 5.84, 29.36], [2.45, 4.37, 28.66], [2.23, 1.46, 52.75], [3.62, 0.01, 52.0], [3.61, 2.93, 50.25], [2.22, 1.48, 49.04], [5.0, 1.48, 49.02], [3.61, 0.03, 47.78], [3.61, 2.92, 46.2], [2.22, 1.48, 44.89], [5.0, 1.48, 44.89], [3.61, 0.03, 43.57], [3.61, 2.93, 41.96], [2.22, 1.48, 40.72], [5.0, 1.48, 40.72], [3.61, 0.03, 39.48], [3.61, 2.92, 37.88], [2.22, 1.48, 36.56], [5.0, 1.48, 36.56], [3.61, 0.03, 35.24], [3.62, 2.94, 33.62], [2.21, 1.48, 32.43], [4.99, 1.48, 32.42], [3.59, 0.03, 31.16], [3.75, 2.84, 29.51], [4.76, 0.99, 28.43]], "relaxed_positions_A": [[2.79, 4.83, 7.73], [4.04, 2.33, 8.17], [1.53, 2.34, 8.17], [2.78, 0.16, 8.16], [2.79, 1.61, 8.7], [2.78, 1.6, 10.24], [0.0, 3.22, 10.2], [2.79, 4.83, 10.26], [2.79, 4.83, 11.8], [1.53, 4.1, 12.32], [4.05, 4.1, 12.32], [0.0, 1.45, 12.32], [2.79, 1.61, 12.86], [0.0, 3.22, 14.58], [1.26, 0.73, 15.12], [4.32, 0.73, 15.12], [2.79, 3.37, 15.12], [2.79, 4.83, 15.65], [0.0, 0.0, 17.19], [2.79, 1.61, 17.21], [0.0, 3.22, 17.22], [0.0, 3.22, 18.76], [4.32, 2.49, 19.29], [1.26, 2.49, 19.29], [0.0, 4.67, 19.29], [0.0, 0.0, 19.83], [2.79, 1.61, 21.55], [1.28, 3.93, 22.01], [4.34, 3.93, 22.03], [0.03, 1.75, 22.12], [0.03, 3.22, 22.58], [0.06, 3.32, 24.11], [2.69, 14.48, 24.27], [3.03, 1.69, 24.23], [2.81, 1.73, 25.76], [1.52, 1.0, 26.15], [4.03, 1.01, 26.45], [2.76, 3.19, 26.26], [0.02, 3.37, 26.75], [0.0, 9.65, 7.73], [1.26, 7.16, 8.17], [-1.25, 7.17, 8.17], [-0.01, 4.99, 8.16], [-0.0, 6.44, 8.7], [-0.0, 6.43, 10.24], [2.79, 8.05, 10.2], [0.0, 9.65, 10.26], [0.0, 9.66, 11.8], [-1.26, 8.93, 12.32], [1.26, 8.93, 12.32], [2.79, 6.28, 12.32], [0.0, 6.44, 12.86], [2.79, 8.05, 14.58], [4.05, 5.56, 15.12], [1.53, 5.56, 15.12], [0.0, 8.2, 15.12], [0.0, 9.66, 15.65], [2.79, 4.83, 17.19], [0.0, 6.44, 17.21], [2.79, 8.05, 17.22], [2.79, 8.05, 18.76], [1.53, 7.32, 19.29], [4.05, 7.32, 19.29], [2.79, 9.5, 19.29], [2.79, 4.83, 19.83], [0.0, 6.44, 21.55], [-1.54, 8.8, 22.14], [1.51, 8.81, 22.05], [2.76, 6.61, 22.06], [2.75, 8.06, 22.61], [2.64, 8.03, 24.14], [2.82, 4.75, 24.09], [-0.25, 6.68, 24.11], [-0.12, 6.43, 25.6], [4.25, 5.64, 26.16], [1.17, 5.68, 25.94], [-0.11, 7.8, 26.37], [2.63, 7.73, 26.68], [-2.79, 14.48, 7.73], [-1.53, 11.99, 8.17], [1.53, 12.0, 8.17], [2.78, 9.82, 8.16], [2.79, 11.27, 8.7], [2.78, 11.26, 10.24], [0.0, 12.88, 10.2], [-2.79, 14.48, 10.26], [0.0, 0.0, 11.8], [1.53, 13.76, 12.32], [-1.53, 13.76, 12.32], [0.0, 11.11, 12.32], [2.79, 11.27, 12.86], [0.0, 12.88, 14.58], [1.26, 10.38, 15.12], [-1.26, 10.38, 15.12], [2.79, 13.03, 15.12], [2.79, 14.48, 15.65], [0.0, 9.66, 17.19], [2.79, 11.27, 17.21], [0.0, 12.88, 17.22], [0.0, 12.88, 18.76], [-1.26, 12.15, 19.29], [1.26, 12.15, 19.29], [0.0, 14.33, 19.29], [0.0, 9.66, 19.83], [2.79, 11.27, 21.55], [1.25, 13.61, 22.11], [-1.28, 13.61, 22.18], [-0.0, 11.42, 22.15], [0.0, 12.88, 22.68], [0.06, 12.89, 24.22], [0.06, 9.68, 24.25], [2.89, 11.08, 24.31], [2.9, 11.22, 25.84], [1.79, 10.33, 26.47], [-1.3, 10.7, 26.41], [2.72, 12.68, 26.28], [-0.11, 13.14, 26.95], [2.22, 7.24, 52.8], [3.61, 5.79, 52.05], [3.6, 8.71, 50.3], [2.21, 7.26, 49.09], [-0.58, 7.26, 49.07], [3.6, 5.81, 47.84], [3.6, 8.7, 46.26], [2.21, 7.26, 44.94], [-0.58, 7.26, 44.94], [3.6, 5.81, 43.62], [3.6, 8.71, 42.02], [2.21, 7.26, 40.78], [-0.58, 7.26, 40.78], [3.6, 5.81, 39.54], [3.6, 8.7, 37.93], [2.21, 7.26, 36.61], [-0.58, 7.26, 36.61], [3.6, 5.81, 35.29], [3.61, 8.7, 33.69], [2.24, 7.25, 32.42], [-0.56, 7.25, 32.42], [3.64, 5.8, 31.19], [3.64, 8.71, 29.46], [-0.29, 7.47, 28.47], [2.22, 13.03, 52.8], [-1.97, 11.58, 52.05], [0.82, 0.02, 50.3], [2.21, 13.05, 49.09], [-0.58, 13.05, 49.07], [-1.97, 11.6, 47.84], [0.82, 0.01, 46.26], [2.21, 13.05, 44.94], [-0.58, 13.05, 44.94], [-1.97, 11.6, 43.62], [0.82, 0.02, 42.02], [2.21, 13.05, 40.78], [-0.58, 13.05, 40.78], [-1.97, 11.6, 39.54], [0.82, 0.01, 37.93], [2.21, 13.05, 36.61], [-0.58, 13.05, 36.61], [-1.97, 11.6, 35.29], [0.8, 0.02, 33.69], [2.18, 13.05, 32.47], [-0.6, 13.05, 32.46], [-1.99, 11.65, 31.21], [-2.06, 14.43, 29.56], [-0.73, 10.22, 28.33], [-0.57, 10.14, 52.8], [0.82, 8.69, 52.05], [0.82, 11.6, 50.3], [-0.58, 10.15, 49.09], [2.21, 10.15, 49.07], [0.82, 8.71, 47.84], [0.82, 11.6, 46.26], [-0.58, 10.16, 44.94], [2.21, 10.15, 44.94], [0.82, 8.7, 43.62], [0.82, 11.6, 42.02], [-0.58, 10.15, 40.78], [2.21, 10.15, 40.78], [0.81, 8.71, 39.54], [0.82, 11.6, 37.93], [-0.58, 10.16, 36.61], [2.21, 10.15, 36.61], [0.82, 8.7, 35.29], [0.8, 11.6, 33.71], [-0.59, 10.15, 32.47], [2.21, 10.16, 32.46], [0.82, 8.74, 31.23], [0.69, 11.5, 29.56], [2.15, 10.21, 28.55], [-0.57, 4.34, 52.8], [0.82, 2.89, 52.05], [0.82, 5.81, 50.3], [-0.58, 4.36, 49.09], [2.21, 4.36, 49.07], [0.82, 2.91, 47.84], [0.82, 5.81, 46.26], [-0.58, 4.36, 44.94], [2.21, 4.36, 44.94], [0.82, 2.91, 43.62], [0.82, 5.81, 42.02], [-0.58, 4.36, 40.78], [2.21, 4.36, 40.78], [0.81, 2.91, 39.54], [0.82, 5.81, 37.93], [-0.58, 4.36, 36.61], [2.21, 4.36, 36.61], [0.82, 2.91, 35.29], [0.84, 5.79, 33.66], [-0.55, 4.35, 32.41], [2.23, 4.36, 32.39], [0.82, 2.84, 31.16], [0.97, 5.86, 29.33], [2.44, 4.37, 28.64], [2.22, 1.45, 52.8], [3.61, -0.0, 52.05], [3.6, 2.91, 50.3], [2.21, 1.46, 49.09], [5.0, 1.46, 49.07], [3.6, 0.02, 47.84], [3.6, 2.91, 46.26], [2.21, 1.46, 44.94], [5.0, 1.46, 44.94], [3.6, 0.01, 43.62], [3.6, 2.91, 42.02], [2.21, 1.46, 40.78], [5.0, 1.46, 40.78], [3.6, 0.02, 39.54], [3.6, 2.91, 37.93], [2.21, 1.46, 36.61], [5.0, 1.46, 36.61], [3.6, 0.01, 35.29], [3.61, 2.92, 33.67], [2.2, 1.46, 32.46], [4.98, 1.46, 32.45], [3.58, 0.01, 31.2], [3.71, 2.82, 29.48], [4.75, 1.02, 28.45]], "largest_force_eV_per_A": 0.017}, "notes_on_the_results": {"warnings": ["LaCuOS's bare levels, and so the dipole, are those of its partly filled plane, and may be far from a real surface's. So may the line-up, where the crystals hardly bond.", "The joined cell has rearranged, moving an atom of Cu in LaCuOS by 2.8 Å, and another search could end elsewhere.", "Alone, the slab of LaCuOS has rearranged, moving an atom of Cu by 3.1 Å, much as in the joined cell. Its bare levels are that slab's, and the work is measured against it."]}, "run_times": ["structure search with the learned potential PET-MAD and D3 (237 atoms): 963 s on 16 vCPUs (AMD EPYC).", "r²SCAN+rVV10 potentials and edges of a bulk crystal in our DFT code, 2 runs (8 to 13 atoms): 4 to 5 s each on 16 vCPUs (AMD EPYC).", "HSE06 band edges of a bulk crystal in our DFT code, 2 runs (8 to 13 atoms): 9 to 21 s each on 16 vCPUs (AMD EPYC, Intel Xeon).", "r²SCAN+rVV10 relaxation of a slab in our DFT code, 3 runs (117 to 237 atoms): 195 to 3,119 s each on 16 vCPUs (AMD EPYC, Intel Xeon).", "r²SCAN+rVV10 single point of a slab in our DFT code, 3 runs (117 to 237 atoms): 128 to 535 s each on 16 vCPUs (Intel Xeon)."]}